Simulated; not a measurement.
{"material": "P4/mmm FePt(100) on P-3m1 Li₂CeP₂(0001)", "family": "metals on semiconductors and insulators", "design": {"substrate": "Li2CeP2", "film": "FePt", "fit": 1}, "method": "Our DFT code. r²SCAN+rVV10 with PAW at 480 eV and a dipole correction, on two stoichiometric slabs that meet at one interface, in vacuum. A metal's slab is about 12 Å thick, and another's about 18 to 22 Å, or less in the densest crystals. The learned potential PET-MAD, with D3, thins the strained film, relaxes each slab's far face, and searches the placings of a few stored endings. It moves a magnetic metal, and some other magnets, only as a whole, and those thin as a usual metal does. For up to three pairs of endings, DFT then relaxes up to 6 Å on each side of the interface, with the rest of the film rigid, and the same atoms of each slab alone. The values are those of the pair with the highest work of separation less the cost of its two cuts, which is the potential's less what the bare slabs gain in DFT. Band edges are the unstrained bulk crystals' in HSE06, plus spin–orbit shifts from r²SCAN in VASP where an element is as heavy as Cu (in a magnet, only with Se, Br, Te or I). They are lined up by the atoms' potentials in each slab's middle, and followed to the interface along any field there. Where a metal's carriers enter r²SCAN's own bands, they are read just behind the relaxed atoms. The crystals were relaxed once beforehand in VASP's r²SCAN+rVV10, and PET-MAD ranked their faces.", "check_against_measurements": {"summary": "The barriers were compared with published measurements on 249 pairs, whatever face was measured and with a pair's two barriers related by its measured gap, and were 0.45 eV off for electrons and 0.53 for holes (root mean square), with the largest misses on wide gaps. Their differences between two substrates under one metal beat predicting none, though for electrons only narrowly without the gaps of over 5 eV, but those between two metals on one substrate didn't: they were 0.44 eV off against 0.38, though 70% of those measured at 0.2 eV or more had the right sign. The works were compared with those of 62 pairs, mostly from liquid drops on ceramics or glass and then raised by 28% (the median by which the solid metals' calculated surface energies exceed their liquids' measured surface tensions), and were 0.76 J/m² too high on average, most of all on nitrides, SiC and diamond, and their differences were worse than predicting none (1.04 against 0.54 J/m²). The dipole is unchecked. Where two metals' barriers were calculated to differ by 0.65 eV or more, the measured difference was typically a third of that, so a ranking of metals is the calculation's, and may not hold in real contacts. The 25 electron barriers that were calculated at 0.6 eV or less, with 1.5 eV or more for holes, were 0.5 eV too low on average. About a fifth of the library was added after this comparison: most of its magnets, ordered alloys and semimetals, every crystal of over 24 atoms, and those with Pr, Nd or a noble gas. Eleven electron barriers with those metals, seven of them Cr's, were then 0.77 eV off, or 0.43 without Cr on BN, which was 2.2 eV too low. Three more were stopped unfinished.", "properties": {"electron barrier": {"bar": "missed, with an error in a change of substrate of 0.63 eV, against a bar of 0.40 and 1.31 for predicting no change", "least_change_taken_as_resolved": "0.65 eV"}, "hole barrier": {"bar": "missed, with an error in a change of substrate of 0.80 eV, against a bar of 0.40 and 1.71 for predicting no change", "least_change_taken_as_resolved": "0.8 eV"}}, "failed": {"a barrier's change between two metals on one substrate": "an error of 0.44 eV, against a bar of 0.40 and 0.38 for predicting no change", "work of separation": "an error in a change of 1.04 J/m², against a bar of 0.45 and 0.54 for predicting no change"}}, "known_limit": "Against measurements of liquid metals on crystals with a gap, this method's works of separation did worse than predicting no change. They are those of ideal, clean faces, and can be many times the measured ones, above all on diamond, SiC and nitrides.", "no_result": "The electrons did not reach self-consistency.", "run_times": ["structure search with the learned potential PET-MAD and D3 (140 atoms): 213 s on 16 vCPUs (AMD EPYC).", "r²SCAN+rVV10 potentials and edges of a bulk crystal in our DFT code (5 atoms): 5 s on 16 vCPUs (AMD EPYC).", "HSE06 band edges of a bulk crystal in our DFT code (5 atoms): 21 s on 16 vCPUs (Intel Xeon).", "r²SCAN+rVV10 relaxation of a slab in our DFT code, 2 runs (60 atoms): 81 to 85 s each on 16 vCPUs (AMD EPYC).", "r²SCAN+rVV10 relaxation of a slab in our DFT code (80 atoms): 208 s on 16 vCPUs (Intel Xeon).", "r²SCAN+rVV10 single point of a slab in our DFT code, 2 runs (60 atoms): 122 to 199 s each on 16 vCPUs (AMD EPYC).", "r²SCAN+rVV10 single point of a slab in our DFT code (80 atoms): 433 s on 16 vCPUs (AMD EPYC)."]}